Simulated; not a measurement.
{"material": "Pnma YScO₃(110) on R-3 MgTiO₃(01-12)", "family": "junctions of semiconductors and insulators", "design": {"substrate": "MgTiO3", "film": "YScO3", "fit": 1}, "method": "One abrupt interface between two stoichiometric slabs in vacuum, at 0 K, with the film strained to the substrate. Indices are on the axes of each space group's standard setting. Each crystal was relaxed beforehand in r²SCAN+rVV10 in VASP. The learned potential PET-MAD ranked its faces and endings, and with D3 chose the arrangement, and but for magnetic metals and some other magnets set the film's thinning and inner displacements and each slab's far face, which DFT holds as they are. r²SCAN+rVV10 in our DFT code (PAW, 480 eV, dipole correction) relaxed up to 6 Å on each side of the interface, and the same atoms of each slab alone, for up to three pairs of endings. The values are those of the pair with the highest work of separation less the cost of its two cuts, which is the potential's less what the bare slabs gain in DFT. Band edges are those of the unstrained bulk crystals in HSE06, plus any spin–orbit shift from r²SCAN in VASP, lined up by the atoms' potentials in each slab's middle, and followed to the interface along any field there.", "check_against_measurements": {"summary": "The valence offsets were compared with published measurements on 103 pairs, whatever face was measured, and the conduction offsets on 40, many of them derived from measured gaps. They were 0.91 and 0.93 eV off (root mean square). Half of the valence offsets were within 0.38 eV, but 19 missed by over 1 eV, and the worst by 3.9 eV. Sorted afterwards, those with a face that is said to be made neutral by a partly filled plane, or with a warning of a field, did no better than predicting no change, and those with a gap of over 6 eV were about 1.2 eV off. The work and the dipole are unchecked. About a fifth of the library was added after this comparison: most of its magnets, ordered alloys and semimetals, every crystal of over 24 atoms, and those with Pr, Nd or a noble gas.", "properties": {"valence offset": {"bar": "missed, with a mean error in a change of 0.92 eV, against a bar of 0.35 and 1.76 for predicting no change", "least_change_taken_as_resolved": "0.95 eV"}, "conduction offset": {"bar": "missed, with a mean error in a change of 0.70 eV, against a bar of 0.35 and 1.42 for predicting no change", "least_change_taken_as_resolved": "0.95 eV"}}}, "known_limit": "Our DFT code often warns that a k-mesh, which is shifted off Γ, lacks the crystal's symmetry. For 107 bulk crystals with that warning, the HSE06 gaps were within 0.1 eV of VASP's. Its effect on the slabs is untested.", "warnings": ["Nothing tests how far the two crystals would react in time, or whether this interface could be grown. Other faces, endings or oxygen contents can give very different values."], "caution": "Some of these results are doubtful; see the notes after them.", "substrate": {"formula": "MgTiO3", "space_group": "R-3", "lattice_lengths_A": [5.045, 5.045, 13.805], "face": "(01-12)", "cells_in_the_ending": 1, "outer_planes_before_relaxing": "O₂, MgTi at 0.4 Å, O₂ at 1.2 Å, MgTiO at 2.1 Å", "on_the_relaxed_bare_face": "each element's outermost atom lies at a depth of 0.0 Å for O, 0.4 Å for Mg and 0.5 Å for Ti", "hse06_gap_eV": 5.27, "r2scan_rvv10_gap_without_spin_orbit_coupling_eV": 4.02, "spin_orbit_coupling_included": false, "bare_ionisation_energy_eV": 7.64, "bare_electron_affinity_eV": 2.37}, "film": {"formula": "YScO3", "space_group": "Pnma", "lattice_lengths_A": [5.715, 7.888, 5.417], "face": "(110)", "cells_in_the_ending": 1, "outer_planes_before_relaxing": "Y, O₂ at 0.5 Å, O at 0.9 Å, Sc₂ at 1.5 Å (the cut goes through a plane of YO₃, and leaves it partly filled, with O₂)", "on_the_relaxed_bare_face": "each element's outermost atom lies at a depth of 0.0 Å for Y, 0.1 Å for O and 1.2 Å for Sc", "note": "The lattice lengths are the unstrained crystal's, and the bare levels the strained film's.", "hse06_gap_eV": 6.3, "r2scan_rvv10_gap_without_spin_orbit_coupling_eV": 5.03, "spin_orbit_coupling_included": true, "bare_ionisation_energy_eV": 5.94, "bare_electron_affinity_eV": -0.36}, "fit": "1 cell of YScO₃(110) on 2 of MgTiO₃(01-12), with [001] along [01-1-1], in 54.9 Å² and 180 atoms; the film is strained by +3.6% and +0.5% in the plane and −1.1% along its normal", "values": {"valence_offset_eV": 0.7, "conduction_offset_eV": 1.74, "work_of_separation_J_per_m2": 2.01, "shortest_distance_across_A": 1.8, "interface_dipole_eV": -0.99, "alignment": "staggered (type II), with the lower conduction edge in MgTiO₃ and the higher valence edge in YScO₃"}, "standard_errors": {}, "definitions": {"valence_offset_eV": "The film's valence edge less the substrate's.", "conduction_offset_eV": "The film's conduction edge less the substrate's.", "work_of_separation_J_per_m2": "The energy to part the interface into two relaxed slabs, with the film still strained.", "shortest_distance_across_A": "The shortest distance between an atom of the substrate and one of the film.", "interface_dipole_eV": "How far joining raises the film's levels against the substrate's, from where a common vacuum level puts them."}, "search": ["the learned potential PET-MAD, with D3's dispersion, relaxed 64 placings of 2 pairs of endings, and has a work of separation of 2.15 J/m² for this one", "MgTiO₃ ends, before relaxing and in one cell of its face, in O₂, MgTi at 0.4 Å, O₂ at 1.2 Å, MgTiO at 2.1 Å", "YScO₃ ends, before relaxing and in one cell of its face, in Y, O₂ at 0.5 Å, O at 0.9 Å, Sc₂ at 1.5 Å (the cut goes through a plane of YO₃, and leaves it partly filled, with O₂)"], "other_endings": ["in the same DFT with YScO₃ ending in O₂, YO at 0.7 Å, Sc₂ at 1.4 Å, YO at 2.1 Å (the cut goes through a plane of YO₃, and leaves it partly filled, with O₂), which ranks 0.09 J/m² behind: valence offset +0.11 eV, conduction offset +1.15 eV, dipole +0.08 eV and work of separation 2.01 J/m², with a bare ionisation energy of 7.60 eV for YScO₃ and O–Ti nearest across (its joined cell's furthest atom, of O, moved 1.06 Å)"], "bonding": "shortest distance across 1.80 Å (O–Ti, the film's atom first); contacts within 1.17 times their covalent radii and 0.7 Å of both atoms' shortest: O–Ti 3.6 per nm² at 1.80–1.86 Å, O–Mg 1.8 per nm² at 1.93 Å, Sc–O 5.5 per nm² at 2.09–2.67 Å, Y–O 5.5 per nm² at 2.26–2.80 Å", "structure": {"cell_A": [[0.0, 5.446, 0.0], [-10.089, 0.0, 0.0], [0.0, 0.0, 50.4]], "symbols": "O O Ti Mg O O Mg Ti O O O O Ti Mg O O Mg Ti O O O O Ti Mg O O Mg Ti O O O O Ti Mg O O Mg Ti O O O O Ti Mg O O Mg Ti O O O O Ti Mg O O Mg Ti O O O O Ti Mg O O Mg Ti O O O O Ti Mg O O Mg Ti O O O O Ti Mg O O Mg Ti O O O O Ti Mg O O Mg Ti O O Y O O O Sc Sc O Y O O O O Y O Sc Sc O Y O O O O Y O Sc Sc O Y O O O O Y O Sc Sc O Y O O O O Y O Sc Sc O Y O O O O Y O Sc Sc O Y O O O O Y O Sc Sc O Y O O O O Y O Sc Sc O O O Y", "substrate_atoms": 100, "positions_from_the_learned_potential_A": [[-0.71, 3.89, 7.1], [-1.61, 1.09, 7.23], [-5.23, 0.08, 7.63], [-2.39, 2.95, 7.53], [-3.98, 1.64, 8.1], [-3.46, 4.52, 8.25], [-4.98, 3.15, 8.99], [-2.63, 0.56, 8.98], [-0.84, 5.25, 9.35], [-1.81, 2.48, 9.47], [-3.24, 0.66, 10.73], [-4.2, 3.35, 10.87], [-2.51, 2.6, 11.17], [-0.0, 5.29, 11.19], [-1.53, 4.0, 11.91], [-0.98, 1.43, 11.99], [-2.52, 0.13, 12.72], [-0.0, 2.84, 12.72], [-3.36, 2.08, 13.01], [-4.35, 4.78, 13.13], [-0.7, 2.99, 14.45], [-1.68, 0.24, 14.57], [-5.04, 4.92, 14.86], [-2.52, 2.19, 14.86], [-4.06, 0.89, 15.59], [-3.51, 3.77, 15.68], [-5.04, 2.47, 16.41], [-2.52, 5.18, 16.42], [-0.84, 4.41, 16.7], [-1.83, 1.67, 16.82], [-3.22, 5.33, 18.14], [-4.2, 2.58, 18.26], [-2.52, 1.81, 18.55], [-0.0, 4.52, 18.55], [-1.55, 3.22, 19.27], [-0.99, 0.66, 19.36], [-2.53, 4.82, 20.09], [-0.0, 2.07, 20.07], [-3.37, 1.31, 20.41], [-4.34, 3.99, 20.56], [-0.73, 2.24, 21.77], [-1.69, 4.96, 21.93], [-4.99, 4.1, 22.3], [-2.54, 1.46, 22.31], [-4.07, 0.11, 23.11], [-3.53, 3.01, 23.16], [-5.18, 1.67, 23.82], [-2.54, 4.53, 23.88], [-0.83, 3.61, 23.95], [-1.76, 0.87, 24.27], [-5.75, 3.89, 7.1], [-6.65, 1.09, 7.23], [-0.19, 0.08, 7.63], [-7.44, 2.95, 7.53], [-9.03, 1.64, 8.1], [-8.5, 4.52, 8.25], [-10.02, 3.15, 8.99], [-7.67, 0.56, 8.98], [-5.89, 5.25, 9.35], [-6.85, 2.48, 9.47], [-8.28, 0.66, 10.73], [-9.24, 3.35, 10.87], [-7.55, 2.6, 11.17], [-5.05, 5.29, 11.19], [-6.58, 4.0, 11.91], [-6.03, 1.43, 11.99], [-7.57, 0.13, 12.72], [-5.04, 2.84, 12.72], [-8.41, 2.08, 13.01], [-9.39, 4.78, 13.13], [-5.74, 2.99, 14.45], [-6.73, 0.24, 14.57], [-10.09, 4.92, 14.86], [-7.57, 2.19, 14.86], [-9.11, 0.89, 15.59], [-8.55, 3.77, 15.68], [-10.09, 2.47, 16.41], [-7.57, 5.18, 16.42], [-5.89, 4.41, 16.7], [-6.87, 1.67, 16.82], [-8.26, 5.33, 18.14], [-9.25, 2.58, 18.26], [-7.57, 1.81, 18.55], [-5.04, 4.52, 18.55], [-6.58, 3.21, 19.29], [-6.03, 0.66, 19.38], [-7.55, 4.79, 20.09], [-5.04, 2.06, 20.12], [-8.43, 1.28, 20.38], [-9.4, 4.01, 20.47], [-5.74, 2.18, 21.85], [-6.68, 4.9, 21.96], [-0.05, 4.16, 22.17], [-7.56, 1.34, 22.21], [-9.11, 0.05, 23.08], [-8.53, 2.93, 22.89], [-10.05, 1.79, 23.64], [-7.53, 4.29, 23.7], [-5.9, 3.53, 24.1], [-6.71, 0.58, 24.54], [-1.17, 2.11, 43.3], [-3.16, 1.19, 43.21], [-1.39, 4.19, 43.11], [-9.13, 2.77, 42.8], [-9.66, 4.59, 42.12], [-4.59, 1.98, 42.13], [-0.77, 0.92, 41.56], [-2.69, 5.0, 41.47], [-7.94, 5.4, 41.37], [-6.16, 2.89, 41.12], [-4.81, 0.38, 41.03], [-3.2, 2.82, 40.93], [-8.26, 2.04, 40.88], [-0.26, 3.71, 40.48], [-1.34, 2.03, 39.86], [-6.4, 4.7, 40.14], [-2.52, 0.43, 39.39], [-4.61, 1.91, 39.1], [-9.58, 1.34, 39.07], [-7.86, 3.69, 38.92], [-6.63, 0.92, 38.78], [-4.91, 4.05, 38.59], [-9.89, 4.65, 38.52], [-1.89, 3.12, 38.23], [-3.04, 4.76, 37.71], [-8.09, 2.04, 37.71], [-4.19, 0.98, 37.14], [-6.23, 4.87, 36.85], [-1.19, 0.02, 36.83], [-9.58, 3.08, 36.63], [-8.31, 0.35, 36.5], [-6.64, 2.74, 36.3], [-1.58, 2.16, 36.27], [-3.65, 3.71, 35.99], [-4.78, 2.04, 35.42], [-9.82, 4.76, 35.42], [-5.91, 0.37, 34.85], [-7.98, 1.92, 34.57], [-2.92, 1.33, 34.55], [-1.24, 3.72, 34.34], [-10.06, 0.99, 34.21], [-8.37, 4.06, 34.01], [-3.33, 4.65, 33.98], [-5.36, 3.1, 33.7], [-6.51, 4.76, 33.13], [-1.47, 2.04, 33.13], [-7.66, 0.98, 32.57], [-9.7, 4.87, 32.28], [-4.66, 0.02, 32.25], [-2.97, 3.08, 32.05], [-1.7, 0.35, 31.92], [-0.02, 2.74, 31.72], [-5.05, 2.16, 31.69], [-7.12, 3.71, 31.41], [-8.25, 2.04, 30.84], [-3.21, 4.76, 30.84], [-9.51, 0.48, 30.26], [-1.42, 1.88, 29.93], [-6.39, 1.32, 29.95], [-4.63, 3.66, 29.74], [-3.42, 0.96, 29.68], [-1.69, 4.05, 29.53], [-6.67, 4.61, 29.37], [-8.67, 3.19, 29.18], [-9.95, 4.71, 28.7], [-4.89, 1.97, 28.43], [-1.13, 0.63, 27.65], [-3.08, 4.7, 27.79], [-8.08, 0.07, 27.59], [-6.34, 3.15, 27.45], [-5.11, 0.17, 27.48], [-3.22, 2.49, 27.4], [-8.39, 2.27, 27.11], [-0.35, 3.44, 27.16], [-1.62, 2.18, 26.2], [-6.52, 4.88, 26.26], [-2.55, 4.26, 25.66], [-9.71, 1.57, 25.54], [-8.19, 3.93, 25.41], [-0.06, 4.96, 25.59]], "relaxed_positions_A": [[-0.71, 3.89, 7.1], [-1.61, 1.09, 7.23], [-5.23, 0.08, 7.63], [-2.39, 2.95, 7.53], [-3.98, 1.64, 8.1], [-3.46, 4.52, 8.25], [-4.98, 3.15, 8.99], [-2.63, 0.56, 8.98], [-0.84, 5.25, 9.35], [-1.81, 2.48, 9.47], [-3.24, 0.66, 10.73], [-4.2, 3.35, 10.87], [-2.51, 2.6, 11.17], [-0.0, 5.29, 11.19], [-1.53, 4.0, 11.91], [-0.98, 1.43, 11.99], [-2.52, 0.13, 12.72], [0.0, 2.84, 12.72], [-3.36, 2.08, 13.01], [-4.35, 4.78, 13.13], [-0.7, 2.99, 14.45], [-1.68, 0.24, 14.57], [-5.04, 4.92, 14.86], [-2.52, 2.19, 14.86], [-4.06, 0.89, 15.59], [-3.51, 3.77, 15.68], [-5.04, 2.47, 16.41], [-2.52, 5.18, 16.42], [-0.84, 4.41, 16.7], [-1.83, 1.67, 16.82], [-3.22, 5.33, 18.14], [-4.2, 2.58, 18.26], [-2.52, 1.81, 18.55], [0.0, 4.52, 18.55], [-1.55, 3.22, 19.26], [-0.99, 0.67, 19.36], [-2.53, 4.81, 20.1], [-0.0, 2.07, 20.08], [-3.37, 1.31, 20.42], [-4.35, 3.99, 20.56], [-0.73, 2.24, 21.78], [-1.69, 4.97, 21.94], [-4.99, 4.1, 22.31], [-2.54, 1.46, 22.32], [-4.07, 0.11, 23.11], [-3.53, 3.01, 23.17], [-5.17, 1.66, 23.83], [-2.53, 4.54, 23.9], [-0.83, 3.63, 23.96], [-1.77, 0.88, 24.29], [-5.75, 3.89, 7.1], [-6.65, 1.09, 7.23], [-0.19, 0.08, 7.63], [-7.44, 2.95, 7.53], [-9.03, 1.64, 8.1], [-8.5, 4.52, 8.25], [-10.02, 3.15, 8.99], [-7.67, 0.56, 8.98], [-5.89, 5.25, 9.35], [-6.85, 2.48, 9.47], [-8.28, 0.66, 10.73], [-9.24, 3.35, 10.87], [-7.55, 2.6, 11.17], [-5.05, 5.29, 11.19], [-6.58, 4.0, 11.91], [-6.03, 1.43, 11.99], [-7.57, 0.13, 12.72], [-5.04, 2.84, 12.72], [-8.41, 2.08, 13.01], [-9.39, 4.78, 13.13], [-5.74, 2.99, 14.45], [-6.73, 0.24, 14.57], [-10.09, 4.92, 14.86], [-7.57, 2.19, 14.86], [-9.11, 0.89, 15.59], [-8.55, 3.77, 15.68], [-10.09, 2.47, 16.41], [-7.57, 5.18, 16.42], [-5.89, 4.41, 16.7], [-6.87, 1.67, 16.82], [-8.26, 5.33, 18.14], [-9.25, 2.58, 18.26], [-7.57, 1.81, 18.55], [-5.04, 4.52, 18.55], [-6.58, 3.21, 19.29], [-6.03, 0.66, 19.38], [-7.55, 4.79, 20.1], [-5.04, 2.06, 20.12], [-8.43, 1.28, 20.39], [-9.4, 4.02, 20.48], [-5.74, 2.17, 21.85], [-6.68, 4.9, 21.97], [-0.04, 4.17, 22.19], [-7.57, 1.35, 22.22], [-9.11, 0.06, 23.08], [-8.53, 2.94, 22.9], [-10.05, 1.8, 23.66], [-7.52, 4.29, 23.72], [-5.9, 3.52, 24.09], [-6.7, 0.58, 24.54], [-1.17, 2.13, 43.32], [-3.16, 1.2, 43.24], [-1.39, 4.2, 43.13], [-9.13, 2.78, 42.82], [-9.66, 4.6, 42.14], [-4.6, 1.99, 42.15], [-0.77, 0.93, 41.59], [-2.7, 5.02, 41.49], [-7.94, 5.42, 41.39], [-6.16, 2.9, 41.14], [-4.81, 0.39, 41.06], [-3.2, 2.84, 40.95], [-8.27, 2.06, 40.9], [-0.26, 3.73, 40.5], [-1.34, 2.04, 39.88], [-6.4, 4.71, 40.16], [-2.52, 0.45, 39.41], [-4.61, 1.93, 39.12], [-9.58, 1.36, 39.09], [-7.87, 3.71, 38.94], [-6.63, 0.93, 38.8], [-4.91, 4.06, 38.61], [-9.89, 4.66, 38.54], [-1.89, 3.14, 38.25], [-3.04, 4.78, 37.73], [-8.09, 2.05, 37.73], [-4.19, 0.99, 37.17], [-6.23, 4.88, 36.88], [-1.19, 0.04, 36.85], [-9.59, 3.09, 36.65], [-8.32, 0.37, 36.52], [-6.64, 2.76, 36.32], [-1.58, 2.17, 36.29], [-3.65, 3.72, 36.01], [-4.78, 2.05, 35.44], [-9.83, 4.78, 35.44], [-5.91, 0.38, 34.87], [-7.98, 1.94, 34.59], [-2.92, 1.35, 34.57], [-1.25, 3.73, 34.36], [-10.06, 1.01, 34.24], [-8.37, 4.07, 34.03], [-3.33, 4.66, 34.01], [-5.36, 3.11, 33.72], [-6.52, 4.78, 33.15], [-1.47, 2.05, 33.15], [-7.67, 0.99, 32.59], [-9.71, 4.88, 32.3], [-4.66, 0.04, 32.27], [-2.97, 3.09, 32.07], [-1.7, 0.37, 31.94], [-0.03, 2.76, 31.74], [-5.05, 2.17, 31.71], [-7.12, 3.72, 31.43], [-8.25, 2.05, 30.86], [-3.21, 4.78, 30.86], [-9.52, 0.5, 30.27], [-1.43, 1.9, 29.99], [-6.39, 1.34, 29.97], [-4.63, 3.68, 29.75], [-3.42, 0.97, 29.7], [-1.7, 4.06, 29.55], [-6.68, 4.62, 29.4], [-8.67, 3.21, 29.2], [-9.96, 4.72, 28.73], [-4.9, 1.99, 28.45], [-1.14, 0.63, 27.65], [-3.08, 4.71, 27.82], [-8.1, 0.09, 27.61], [-6.36, 3.16, 27.47], [-5.12, 0.18, 27.51], [-3.23, 2.5, 27.42], [-8.41, 2.29, 27.14], [-0.36, 3.44, 27.19], [-1.62, 2.18, 26.23], [-6.54, 4.9, 26.3], [-2.55, 4.25, 25.68], [-9.71, 1.58, 25.55], [-8.2, 3.94, 25.43], [-0.07, 4.97, 25.62]], "largest_force_eV_per_A": 0.038}, "notes_on_the_results": {"warnings": ["YScO₃'s bare levels, and so the dipole, are those of its partly filled plane, and may be far from a real surface's. So may the line-up, where the crystals hardly bond.", "The joined cell has rearranged, moving an atom of O in YScO₃ by 1.6 Å, and another search could end elsewhere."]}, "run_times": ["structure search with the learned potential PET-MAD and D3 (180 atoms): 635 s on 16 vCPUs (AMD EPYC).", "r²SCAN+rVV10 potentials and edges of a bulk crystal in our DFT code, 2 runs (10 to 20 atoms): 5 to 13 s each on 16 vCPUs (AMD EPYC).", "HSE06 band edges of a bulk crystal in our DFT code (10 atoms): 7 s on 16 vCPUs (AMD EPYC).", "HSE06 band edges of a bulk crystal in our DFT code (20 atoms): 14 s on 60 vCPUs (AMD EPYC).", "r²SCAN+rVV10 relaxation of a slab in our DFT code, 5 runs (80 to 180 atoms): 62 to 408 s each on 16 vCPUs (AMD EPYC).", "r²SCAN+rVV10 single point of a slab in our DFT code, 5 runs (80 to 180 atoms): 23 to 170 s each on 16 vCPUs (AMD EPYC, Intel Xeon)."]}